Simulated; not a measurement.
{"material": "amorphous Ge₂₇Se₄₄.₅Te₂₈.₅", "family": "chalcogenide glasses", "design": {"Ge": 27, "As": 0, "Sb": 0, "Si": 0, "Ga": 0, "chalcogens": {"Se": 61, "Te": 39}}, "nominal_atomic_percent": {"Ge": 27, "Se": 44.53, "Te": 28.47}, "method": "One small cell of this glass, which a learned potential quenched from the melt. r²SCAN-D3 in the DFT code relaxed the atoms without spin, in a cell whose volume the potential had set, and HSE06 was run on the result. A gap lies between a cell's highest filled and lowest empty levels at Γ. The gap without tail states leaves about four orbitals per hundred atoms out of each band. The formation energy is from the elements' crystals, with no correction. The quench is many orders of magnitude faster than any real melt's, and the glass has no hydrogen or pores, so a deposited film may be denser or lighter. This composition may crystallise or unmix when it is really melted. In tests r²SCAN-D3 lowered the potential's resting cells by 20 to 75 meV/atom, so the potential's structures are approximate.", "check_against_measurements": "None of these values has been checked against measurements.", "atoms_in_the_cell": {"Ge": 22, "Se": 36, "Te": 23}, "shows_crystalline_order": false, "formation_energy_ev_per_atom": -0.086, "r2scan_gap_ev": 0.615, "r2scan_gap_without_tail_states_ev": 1.21, "hse06_gap_ev": 1.046, "hse06_gap_without_tail_states_ev": 1.665, "relaxation": {"converged": true, "steps": 36, "energy_change_ev": -3.447, "largest_force_left_ev_per_angstrom": 0.052}, "structure_from_the_learned_potential": {"cubic_cell_side_angstrom": 13.971, "positions_angstrom": {"Ge": [[4.141, 13.645, 4.241], [9.006, 4.977, 1.758], [9.516, 6.72, 7.302], [9.928, 0.089, 6.134], [1.42, 13.436, 1.356], [10.334, 11.97, 12.147], [6.57, 4.436, 7.129], [3.356, 8.272, 4.586], [12.269, 7.075, 0.982], [5.948, 1.289, 4.991], [9.404, 10.172, 5.739], [6.15, 10.681, 4.257], [7.867, 7.482, 0.108], [12.395, 0.288, 5.786], [0.344, 6.803, 3.552], [4.118, 6.506, 11.501], [12.647, 8.592, 6.693], [11.362, 3.442, 6.656], [4.993, 9.186, 12.804], [2.001, 10.343, 6.498], [3.71, 3.108, 7.578], [0.668, 2.335, 7.794]], "Se": [[13.913, 10.385, 7.693], [3.343, 8.438, 6.971], [1.859, 10.083, 4.13], [4.422, 5.369, 7.531], [5.37, 8.338, 10.601], [7.256, 4.731, 4.852], [4.103, 3.13, 13.122], [12.481, 2.445, 4.797], [9.714, 1.988, 7.621], [8.459, 10.841, 3.67], [2.582, 0.91, 2.851], [13.563, 12.663, 4.446], [13.825, 8.562, 1.989], [2.665, 6.271, 3.5], [8.164, 5.269, 8.704], [6.95, 9.666, 0.106], [6.73, 5.737, 1.185], [3.787, 7.345, 13.721], [13.576, 0.214, 7.88], [9.005, 12.432, 0.117], [2.1, 2.647, 5.89], [0.046, 6.788, 5.926], [13.025, 4.03, 8.287], [11.424, 9.323, 4.807], [10.415, 5.373, 5.536], [9.675, 11.96, 7.306], [10.446, 13.831, 10.668], [11.31, 7.743, 8.511], [9.384, 10.16, 10.942], [8.0, 8.498, 6.705], [5.137, 12.136, 2.686], [5.55, 8.435, 3.718], [8.65, 6.658, 11.988], [5.929, 1.986, 7.458], [12.538, 11.33, 12.815], [2.403, 2.434, 9.446]], "Te": [[3.358, 12.679, 6.76], [13.811, 12.78, 11.171], [0.648, 8.316, 11.574], [10.042, 4.726, 12.978], [1.809, 6.174, 10.329], [2.16, 10.957, 0.839], [1.225, 4.302, 0.604], [5.874, 11.423, 6.751], [8.335, 0.62, 4.114], [1.506, 0.51, 12.774], [12.878, 13.414, 2.122], [9.852, 7.657, 1.912], [13.719, 2.691, 12.934], [5.482, 1.075, 13.783], [9.917, 0.809, 0.5], [5.508, 4.299, 11.33], [5.291, 3.504, 3.782], [7.954, 2.337, 13.246], [12.349, 6.894, 12.359], [12.961, 4.824, 2.302], [7.962, 13.927, 10.138], [7.164, 11.308, 10.455], [3.73, 11.474, 12.643]]}}, "structure_relaxed_by_dft": {"cubic_cell_side_angstrom": 13.971, "positions_angstrom": {"Ge": [[3.498, 13.449, 4.326], [9.076, 4.715, 1.894], [9.534, 6.722, 7.341], [9.771, 0.131, 5.912], [1.636, 13.262, 1.022], [10.691, 12.647, 11.782], [6.612, 4.349, 7.159], [3.363, 8.354, 4.585], [12.182, 7.395, 0.95], [5.623, 1.098, 4.98], [9.33, 10.263, 5.895], [5.982, 10.849, 4.364], [8.011, 7.333, 0.234], [12.207, 0.388, 5.317], [0.278, 6.945, 3.435], [3.949, 6.363, 11.598], [12.608, 8.514, 6.678], [11.238, 3.485, 6.437], [5.207, 8.974, 12.721], [2.006, 10.161, 6.754], [3.561, 3.038, 7.531], [0.477, 2.276, 7.495]], "Se": [[13.869, 10.183, 7.844], [3.311, 8.212, 6.961], [1.945, 10.265, 4.355], [4.497, 5.192, 7.888], [5.57, 7.872, 10.648], [7.071, 4.673, 4.87], [4.063, 3.233, 13.867], [12.314, 2.622, 4.501], [9.758, 1.937, 7.51], [8.326, 10.834, 3.838], [2.733, 0.877, 2.381], [13.638, 12.896, 4.143], [13.584, 8.88, 2.218], [2.603, 6.472, 3.335], [8.192, 5.275, 8.727], [7.126, 9.507, 0.024], [6.835, 5.588, 1.236], [3.854, 7.315, 13.78], [13.386, 0.16, 7.399], [9.698, 12.557, 0.014], [2.054, 2.799, 5.722], [13.967, 6.797, 5.791], [12.92, 4.027, 8.042], [11.325, 9.434, 4.923], [10.267, 5.463, 5.459], [9.591, 12.158, 7.359], [10.704, 0.504, 10.548], [11.423, 7.569, 8.536], [9.796, 10.544, 11.003], [8.042, 8.544, 6.971], [5.029, 12.289, 2.793], [5.549, 8.572, 3.784], [9.105, 6.538, 12.236], [5.796, 1.935, 7.387], [12.965, 11.764, 12.387], [2.091, 2.359, 9.283]], "Te": [[3.281, 12.178, 7.769], [0.483, 13.145, 10.92], [0.695, 8.665, 11.651], [10.162, 4.476, 13.338], [1.617, 6.367, 10.455], [2.185, 10.785, 0.413], [1.83, 4.354, 0.466], [5.841, 11.562, 6.913], [8.103, 0.768, 4.024], [1.933, 0.724, 12.706], [13.076, 12.829, 1.635], [9.799, 7.499, 2.122], [0.001, 2.675, 13.135], [6.049, 13.814, 13.534], [10.064, 0.925, 0.839], [4.86, 3.913, 11.512], [5.025, 3.496, 3.942], [7.65, 2.066, 13.858], [12.155, 7.839, 12.338], [12.971, 5.126, 1.998], [6.673, 13.658, 10.831], [7.338, 11.094, 10.34], [3.888, 11.175, 12.258]]}}, "run_times": ["a learned potential's quench at 0.5 K/ps in LAMMPS, 4 melts to a run, 4 runs (400 atoms): 4,336 to 6,360 s each on 4 vCPUs (AMD EPYC).", "a learned potential's quench of 6 small cells in LAMMPS (81 atoms): 236 s on 4 vCPUs (AMD EPYC).", "r²SCAN-D3 relaxation, 6 runs (80 to 81 atoms): 302 to 842 s each on 16 vCPUs (AMD EPYC, Intel Xeon).", "r²SCAN-D3 single point, 6 runs (80 to 81 atoms): 10 to 39 s each on 16 vCPUs (AMD EPYC, Intel Xeon).", "HSE06 single point, 6 runs (80 to 81 atoms): 30 to 86 s each on 16 vCPUs (AMD EPYC, Intel Xeon)."]}